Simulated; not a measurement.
{"subject": "Segregation of B to the Σ7 (321)[-111] symmetric tilt boundary of Rh (fcc)", "series": ["Guests at the Σ7 (321)[-111] symmetric tilt boundary of Rh (fcc), in which the guest changes", "B at the grain boundaries of Rh (fcc), in which the boundary changes", "B at the Σ7 (321)[-111] symmetric tilt boundary of fcc metals, in which the host changes"], "method": "Plane-wave PAW r²SCAN, at a cutoff of 450 eV, with no spin–orbit coupling, zero-point energy or entropy. The periodic cell has 144 sites and one guest for every 0.81 nm² of the boundary, 8.5 Å from its images. Its size is fixed, and its second boundary, whose atoms are held, is 12.4 Å away. The learned potential PET-MAD proposed forms at the boundary from 62 starts. r²SCAN relaxed 8 of those forms, mostly the likeliest to be lowest. The perfect crystal, in a cell of 108 sites, was searched likewise. The starts had the guest both on sites and in holes, and an atom that it replaces goes to the perfect crystal. A guest beside a vacancy wasn't tried, and a large one may lie lower there. Relaxations ran to 0.015 eV/Å, looser than the program's default, on 5 k-points with a Gaussian smearing of 0.25 eV. Each energy is a single point on 29 k-points, at a smearing of 0.15 eV, with a search for lower electronic states, extrapolated to no smearing. In those the program solves a few k-points and interpolates to the rest, which isn't its default, and the search's trials take a coarser mesh. The other cells' meshes are about as dense. The other methods are such single points on r²SCAN's lowest structures, scaled to their own volume of Rh: PBEsol (360 eV, lengths × 0.9943) and RPBE (360 eV, lengths × 1.0142). Neighbours are an element's atoms up to 1.25 times as far as its nearest. A segregation energy is a form's energy less that of the guest's lowest form in the perfect crystal, so a negative one means that the boundary binds it. Whether the guest would dissolve or precipitate isn't tested.", "known_errors": "In our tests on 14 cases in metals, twice the area moved the lowest segregation energy by 0.04 eV on average (6% of the mean size, and at most 0.20 eV), and the change in the work of separation by 0.05 eV on average (5% of the mean size, and at most 0.39 eV). Harder searches on other potentials found a form over 0.05 eV lower, in the bulk or at the boundary, in none of 40 random cases, and on the faces in 1 of 40.", "lab_check": "This sort missed its lab check, of segregation energies in metals. Differences between guests' enthalpies in one metal were off by 0.43 eV, or 139% of their measured size. The median of three of our higher-energy boundaries stood for a polycrystal. Ours is the lowest site's energy at 0 K, while a measurement is made hot, and averages over many sites.", "clean_boundary": {"method": "r²SCAN", "crystal": "fcc", "sigma": 7, "disorientation_deg": 38.21, "energy_J_m2": 1.349, "excess_volume_A": 0.25, "work_of_separation_J_m2": 4.01, "roomiest_hole_radius_A": 2.13, "roomiest_hole_radius_in_the_bulk_A": 1.9, "repeat_in_coincidence_cells": 1, "found_by": "A search of 1,778 trials on interatomic potentials, ranked by the learned PET-MAD, varied the grains' slide, the boundary's number of atoms and its repeat, at the crystal's composition. r²SCAN relaxed the lowest candidates, and this is the lowest of those that ended soundly, or the simplest that ties with it."}, "in_the_perfect_crystal": [{"form": "interstitial", "r²SCAN": {"nearest_site_of_the_clean_cell_A": 1.9, "guest_to_neighbours_A": {"Rh": [2.03, 2.03, 2.03, 2.03, 2.03, 2.03]}, "guest_Voronoi_volume_A3": 8.3, "largest_move_of_the_host_A": 0.13, "guest_Bader_charge_e": 0.31}}, {"form": "in place of Rh", "r²SCAN": {"site_without_the_guest": {"neighbours": "12 Rh at a mean 2.69 Å", "Voronoi_volume_A3": 13.7}, "guest_off_that_site_A": 1.31, "guest_to_neighbours_A": {"Rh": [2.03, 2.03, 2.03, 2.03, 2.49]}, "guest_Voronoi_volume_A3": 12.1, "largest_move_of_the_host_A": 0.06, "guest_Bader_charge_e": 0.33, "above_the_lowest_eV": 1.23}}], "at_the_boundary": [{"form": "interstitial, 0.5 Å from the plane", "such_places_per_nm2": 7.4, "r²SCAN": {"nearest_site_of_the_clean_cell_A": 2.11, "guest_to_neighbours_A": {"Rh": [2.14, 2.15, 2.2, 2.22, 2.23, 2.24, 2.52, 2.64, 2.64]}, "guest_Voronoi_volume_A3": 9.8, "largest_move_of_the_host_A": 0.06, "guest_Bader_charge_e": 0.13, "segregation_energy_eV": -1.07}}, {"form": "interstitial, 0.9 Å from the plane", "such_places_per_nm2": 7.4, "r²SCAN": {"nearest_site_of_the_clean_cell_A": 1.72, "guest_to_neighbours_A": {"Rh": [1.98, 1.99, 2.02, 2.06, 2.06]}, "guest_Voronoi_volume_A3": 10.2, "largest_move_of_the_host_A": 0.3, "guest_Bader_charge_e": 0.4, "segregation_energy_eV": -0.25}}, {"form": "interstitial, 2.9 Å from the plane", "such_places_per_nm2": 7.4, "r²SCAN": {"nearest_site_of_the_clean_cell_A": 1.83, "guest_to_neighbours_A": {"Rh": [2.01, 2.01, 2.03, 2.03, 2.04, 2.07]}, "guest_Voronoi_volume_A3": 8.4, "largest_move_of_the_host_A": 0.21, "guest_Bader_charge_e": 0.32, "segregation_energy_eV": -0.25}}, {"form": "in place of Rh, 0.7 Å from the plane", "such_places_per_nm2": 7.4, "r²SCAN": {"site_without_the_guest": {"neighbours": "9 Rh at a mean 2.58 Å", "Voronoi_volume_A3": 14.0}, "guest_off_that_site_A": 0.88, "guest_to_neighbours_A": {"Rh": [2.1, 2.11, 2.13, 2.17, 2.22]}, "guest_Voronoi_volume_A3": 11.6, "largest_move_of_the_host_A": 0.71, "guest_Bader_charge_e": 0.24, "segregation_energy_eV": -0.1}}, {"form": "interstitial, 2.2 Å from the plane", "such_places_per_nm2": 7.4, "r²SCAN": {"nearest_site_of_the_clean_cell_A": 1.81, "guest_to_neighbours_A": {"Rh": [2.02, 2.02, 2.03, 2.07, 2.07, 2.13]}, "guest_Voronoi_volume_A3": 8.7, "largest_move_of_the_host_A": 0.27, "guest_Bader_charge_e": 0.27, "segregation_energy_eV": -0.09}}, {"form": "interstitial, 1.9 Å from the plane", "such_places_per_nm2": 7.4, "r²SCAN": {"nearest_site_of_the_clean_cell_A": 1.79, "guest_to_neighbours_A": {"Rh": [1.97, 2.01, 2.03, 2.05, 2.06, 2.09]}, "guest_Voronoi_volume_A3": 8.5, "largest_move_of_the_host_A": 0.18, "guest_Bader_charge_e": 0.31, "segregation_energy_eV": 0.06}}], "lowest_form": {"segregation_energy_eV": {"r²SCAN": -1.07, "PBEsol": -1.3, "RPBE": -0.93}, "agreement": "The methods agree on the sign. In r²SCAN, PBEsol and RPBE the boundary binds the guest. They span 0.37 eV, or 28% of the largest."}, "cohesion": {"method": "The cell is parted at the weakest cut that was found for the clean boundary (others may be as weak) by 13 Å of vacuum, with a dipole correction, and relaxed. The change in the work of separation is the guest's energy on the faces less that in its lowest form at the boundary (Rice and Wang's measure), so a positive one strengthens it and a negative one embrittles it. This is ideal brittle parting, with no plasticity, and it matters only as far as the guest gathers there. r²SCAN relaxed 3 of the potential's forms on the faces.", "lab_check": "This sort passed its lab check, of the sign of a guest's effect on cohesion in metals. Most of those measurements are loose, and the size of the change is unchecked.", "doubts": ["Some of these results are doubtful; see the notes after them."], "with_the_guest_in_its_lowest_form_on_or_just_under_either_face": {"form": "in place of Rh, 0.9 Å beneath the outermost plane of a face, though open to the vacuum", "r²SCAN": {"site_without_the_guest": {"neighbours": "6 Rh at a mean 2.62 Å"}, "guest_off_that_site_A": 1.23, "guest_to_neighbours_A": {"Rh": [2.02, 2.02, 2.04, 2.04, 2.43]}, "largest_move_of_the_host_A": 0.14, "guest_Bader_charge_e": 0.26, "change_in_work_function_eV": 0.09, "segregation_energy_eV": -0.93}, "change_in_work_of_separation_eV_per_guest": {"r²SCAN": 0.13, "PBEsol": 0.28, "RPBE": 0.17}, "at_this_coverage": {"r²SCAN": {"J_m2": 0.03, "percent_of_the_clean_work": 0.6}}, "agreement": "The methods agree on the sign. In r²SCAN, PBEsol and RPBE it raises the work of separation of the boundary. They span 0.15 eV, or 54% of the largest."}, "with_the_guest_left_where_that_cut_finds_it": {"form": "added, 0.4 Å beneath the outermost plane of a face, though open to the vacuum", "r²SCAN": {"guest_to_neighbours_A": {"Rh": [2.03, 2.03, 2.03, 2.04, 2.43]}, "largest_move_of_the_host_A": 0.14, "guest_Bader_charge_e": 0.26, "change_in_work_function_eV": 0.06, "segregation_energy_eV": -0.78}, "change_in_work_of_separation_eV_per_guest": {"r²SCAN": 0.28, "PBEsol": 0.45, "RPBE": 0.33}, "at_this_coverage": {"r²SCAN": {"J_m2": 0.06, "percent_of_the_clean_work": 1.4}}, "agreement": "The methods agree on the sign. In r²SCAN, PBEsol and RPBE it raises the work of this parting, which isn't the easiest. They span 0.17 eV, or 38% of the largest."}, "notes_on_the_results": {"doubts": ["In r²SCAN, on the faces, the cell without the guest is magnetic, which may be an artefact."]}}, "structure": {"about": "The lowest form at the boundary, relaxed in r²SCAN, in Å, from the guest outwards. The boundary is normal to z.", "cell": [[8.777, -4.105, 0.0], [2.194, 8.21, 0.0], [0.0, 0.0, 24.875]], "atoms": "B 0.00 0.00 0.00; Rh -0.16 0.85 1.96; Rh 0.97 -0.27 -1.90; Rh -1.36 1.04 -1.39; Rh -1.22 -1.53 -1.05; Rh 1.95 1.01 0.39; Rh -0.12 -1.77 1.37; Rh -2.34 -0.24 0.89; Rh -0.07 2.64 0.03; Rh 2.16 -1.52 0.04; Rh 2.07 -0.61 2.47; Rh 0.96 2.34 -2.41; Rh 0.83 -3.11 -1.36; Rh -2.33 2.35 1.40; Rh -1.27 -0.61 -3.47; Rh -2.46 -3.12 0.36; Rh -0.15 -0.90 3.96; Rh 2.06 2.04 2.93; Rh -2.34 0.58 3.45; Rh 3.21 2.61 -1.03; Rh -2.33 -2.07 2.92; Rh -0.14 3.50 2.47; Rh 2.05 -3.27 1.94; Rh 3.15 -1.78 -2.41; Rh 4.26 -0.24 0.89; Rh 3.12 0.85 -2.93; Rh -3.39 2.61 -1.03; Rh -0.13 -4.36 0.89; Rh -1.25 3.85 -1.88; Rh 0.93 -2.08 -3.92; Rh -3.44 -1.78 -2.42; Rh 0.92 0.56 -4.45; Rh -1.27 -3.27 -2.95; Rh -1.26 2.03 -3.92; Rh -3.47 0.84 -2.94; Rh -4.45 -1.50 0.03; Rh -4.64 0.98 0.36; Rh -0.16 1.76 4.51; Rh -0.14 -3.54 3.45; Rh 4.28 2.34 1.40; Rh -4.52 -0.60 2.46; Rh 2.04 0.28 4.98; Rh 2.04 -2.37 4.48; Rh 4.24 0.57 3.45; Rh 4.25 -2.07 2.92; Rh -2.34 3.21 3.95; Rh 3.14 -4.36 -1.87; Rh -2.35 4.96 1.94; Rh 0.94 -4.71 -3.46; Rh 3.12 -0.90 -4.95; Rh 0.93 3.20 -4.96; Rh -3.45 3.50 -3.45; Rh -2.34 -1.18 5.46; Rh -1.27 -2.37 -5.48; Rh -3.47 -0.90 -4.95; Rh -1.27 0.28 -5.98; Rh -3.56 5.10 -1.35; Rh 3.12 -3.54 -4.45; Rh -0.15 -0.03 6.48; Rh 2.05 2.92 5.47; Rh 3.12 1.74 -5.47; Rh -0.16 -2.67 5.99; Rh -1.27 4.66 -4.44; Rh -2.35 1.44 6.00; Rh 0.94 -1.19 -6.46; Rh -0.16 4.39 4.98; Rh 2.04 -5.01 3.95; Rh -3.47 1.74 -5.47; Rh -4.54 0.29 4.98; Rh -4.54 -2.36 4.47; Rh 5.32 2.03 -3.92; Rh 4.24 -1.19 5.46; Rh 0.93 -3.83 -5.98; Rh -1.26 2.92 -6.46; Rh 0.93 1.44 -7.00; Rh 2.04 -1.49 6.98; Rh -0.15 2.62 7.00; Rh 4.23 1.44 6.00; Rh 2.04 1.15 7.50; Rh 2.04 -4.14 6.48; Rh -2.34 4.08 6.48; Rh 3.13 -0.03 -7.48; Rh 3.12 -2.67 -6.99; Rh -3.46 4.39 -5.97; Rh -1.26 -1.49 -7.98; Rh -3.46 -0.03 -7.48; Rh -3.46 -2.67 -6.99; Rh -2.35 -0.31 8.01; Rh -2.35 -2.95 7.50; Rh -4.54 -1.49 6.98; Rh 0.93 4.07 -7.48; Rh -1.26 1.15 -8.50; Rh -0.17 -1.79 8.54; Rh -4.54 1.15 7.50; Rh 3.13 -5.29 -6.46; Rh 3.13 2.61 -7.98; Rh -0.17 0.85 9.00; Rh 0.93 -2.95 -8.50; Rh 0.93 -0.31 -9.00; Rh 4.23 -0.31 8.01; Rh -3.45 2.61 -7.98; Rh -0.16 -4.42 8.01; Rh -2.36 2.32 8.54; Rh 2.04 -0.59 9.52; Rh 2.03 -3.26 9.00; Rh 4.22 2.32 8.54; Rh -1.26 3.79 -9.01; Rh 0.92 2.32 -9.53; Rh -0.16 3.51 9.52; Rh 3.12 -1.79 -9.53; Rh -3.47 -1.79 -9.53; Rh 2.00 2.03 10.04; Rh 3.12 0.85 -9.99; Rh 3.13 -4.42 -9.00; Rh -2.39 -2.08 10.04; Rh -2.36 4.96 9.00; Rh -4.54 -0.59 9.52; Rh -3.46 5.26 -8.50; Rh -1.27 -3.26 -9.99; Rh -1.25 -0.59 -10.52; Rh -3.46 0.85 -9.99; Rh -2.36 0.50 10.56; Rh 4.19 -2.08 10.04; Rh -0.05 -0.74 11.09; Rh -0.17 -3.60 10.56; Rh 0.90 -2.08 -11.03; Rh -1.29 2.03 -11.03; Rh 4.22 0.50 10.56; Rh -0.24 1.74 11.41; Rh 0.94 -4.70 -10.52; Rh 0.93 0.50 -11.56; Rh -3.45 3.51 -10.52; Rh -2.25 3.36 11.09; Rh 1.96 -2.36 11.41; Rh 2.14 -4.85 11.09; Rh 5.29 2.03 -11.03; Rh 3.12 -3.60 -11.56; Rh -1.27 4.61 -11.56; Rh 3.24 -0.74 -12.09; Rh -4.63 -2.36 11.41; Rh -3.34 -0.74 -12.09; Rh 1.04 3.36 -12.09; Rh -1.34 -2.36 -12.41; Rh 3.05 1.74 -12.41; Rh -3.53 1.74 -12.41"}, "run_times": ["relaxations with the learned potential PET-MAD, which propose the guest's sites, 3 runs (108 to 144 atoms): 91 to 354 s each on 16 vCPUs (AMD EPYC).", "r²SCAN relaxation, 14 runs (108 to 145 atoms): 100 to 2,884 s each on 8 vCPUs (AMD EPYC, Intel Xeon).", "r²SCAN single point, with a search for lower electronic states, in the DFT code, 16 runs (108 to 145 atoms): 33 to 141 s each on one H200.", "r²SCAN single point, with a search for lower electronic states, in the DFT code (109 atoms): 34 s on one H100.", "PBEsol stresses of the perfect crystal, for its lattice, in the DFT code (1 atoms): 6 s on 16 vCPUs (AMD EPYC).", "PBEsol single point, with a search for lower electronic states, in the DFT code, 2 runs (108 to 109 atoms): 144 to 432 s each on 8 vCPUs (AMD EPYC).", "RPBE stresses of the perfect crystal, for its lattice, in the DFT code (1 atoms): 5 s on 16 vCPUs (AMD EPYC).", "RPBE single point, with a search for lower electronic states, in the DFT code, 2 runs (108 to 109 atoms): 247 to 432 s each on 8 vCPUs (AMD EPYC).", "r²SCAN single point, with a search for lower electronic states, in the DFT code (144 atoms): 1,452 s on 16 vCPUs (AMD EPYC).", "PBEsol single point, with a search for lower electronic states, in the DFT code, 5 runs (144 to 145 atoms): 22 to 34 s each on one H200.", "RPBE single point, with a search for lower electronic states, in the DFT code, 5 runs (144 to 145 atoms): 24 to 40 s each on one H200.", "r²SCAN relaxation, 2 runs (143 to 144 atoms): 1,046 to 1,561 s each on 16 vCPUs (AMD EPYC, Intel Xeon).", "r²SCAN relaxation, 8 runs (144 to 145 atoms): 19 to 33 s each on one H200."]}